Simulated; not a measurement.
{"formula": "Y3PtCu3", "space_group": "Imm2", "property": "plasma frequency and Fermi velocity", "method": {"name": "r²SCAN", "program": "The DFT code and BoltzTraP2 26.3.1", "known_error": "In our tests on 28 metals, its plasma frequencies missed the measured ones by 13% in the median and were mostly too high, most of all in the magnets Fe and FeSn, at 1.7 and 2.6 times the measured."}, "notes": ["BoltzTraP2 interpolated the bands from 268 irreducible k-points. The sums over the Fermi surface are at 300 K, without spin–orbit coupling. The plasma frequency is Drude's, unscreened. All electrons are taken to have one mean free path λ, which isn't calculated. Correlations that make electrons heavier are left out."], "structure": {"cell": {"a": 3.744, "b": 4.238, "c": 18.324}, "sites": [["Y", "2a", 0, 0, 0], ["Y", "2a", 0, 0, 0.367], ["Y", "2b", 0, 0.5, 0.179], ["Pt", "2b", 0, 0.5, 0.6171], ["Cu", "2a", 0, 0, 0.5353], ["Cu", "2a", 0, 0, 0.8223], ["Cu", "2b", 0, 0.5, 0.7525]], "relaxed_in": "r²SCAN", "starting_structure": "a guess, made by putting other elements into a known structure and scaling its cell"}, "values": {"plasma_frequency_eV": 3.81, "rms_fermi_velocity_1e5_m_per_s": 3.97, "resistivity_times_mean_free_path_1e-16_ohm_m2": 15.0, "lowest_plasma_frequency_eV": 3.55, "highest_plasma_frequency_eV": 4.29, "resistivity_times_mean_free_path_along_best_axis_1e-16_ohm_m2": 11.9, "resistivity_times_mean_free_path_along_worst_axis_1e-16_ohm_m2": 18.2}, "ground_state": {"method": "r²SCAN", "program": "dft", "energy_above_hull_meV_per_atom": 80, "magnetic_order": "none"}, "notes_on_the_results": {"notes": ["The plasma frequency is 4.29 eV along b, 3.56 along a and 3.55 along c, with a root mean square of 3.81. On their own k-mesh, these sums have 0.73 states per eV and atom at the Fermi level.", "The resistivity times λ is 11.9 × 10⁻¹⁶ Ω m² along b, 16.4 along a and 18.2 along c, with a harmonic mean of 15.0."]}, "run_times": {"this_property": ["r²SCAN single point with band energies (7 atoms, 392 k-points, bands at 98 k-points): 26 s on 4 vCPUs (AMD EPYC).", "r²SCAN single point with band energies, 2 runs (7 atoms, 392 k-points): 14 s (bands at 268 k-points) and 21 s (bands at 320 k-points) on 16 vCPUs (AMD EPYC).", "BoltzTraP2, band interpolation and Boltzmann transport, 2 runs (7 atoms, 8 bands): 6 s (98 irreducible k-points) and 6 s (268 irreducible k-points) on 4 vCPUs (AMD EPYC).", "Together these used 12 vCPU-minutes."]}}